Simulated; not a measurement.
{"subject": "Segregation of Ru to the Σ19 (331)[1-10] symmetric tilt boundary of Cu (fcc)", "series": ["Guests at the Σ19 (331)[1-10] symmetric tilt boundary of Cu (fcc), in which the guest changes", "Ru at the grain boundaries of Cu (fcc), in which the boundary changes", "Ru at the Σ19 (331)[1-10] symmetric tilt boundary of fcc metals, in which the host changes"], "method": "Plane-wave PAW r²SCAN, at a cutoff of 450 eV, with no spin–orbit coupling, zero-point energy or entropy. The periodic cell has 224 sites and one guest for every 1.11 nm² of the boundary, 10.1 Å from its images. Its size is fixed, and its second boundary, whose atoms are held, is 11.7 Å away. The learned potential PET-MAD proposed forms at the boundary from 24 starts. r²SCAN relaxed 7 of those forms, mostly the likeliest to be lowest. The perfect crystal, in a cell of 108 sites, was searched likewise. The starts had the guest both on sites and in holes, and an atom that it replaces goes to the perfect crystal. A guest beside a vacancy wasn't tried, and a large one may lie lower there. Relaxations ran to 0.015 eV/Å, looser than the program's default, on 4 k-points with a Gaussian smearing of 0.25 eV. Each energy is a single point on 24 k-points, at a smearing of 0.15 eV, with a search for lower electronic states, extrapolated to no smearing. In those the program solves a few k-points and interpolates to the rest, which isn't its default, and the search's trials take a coarser mesh. The other cells' meshes are about as dense. The other methods are such single points on r²SCAN's lowest structures, scaled to their own volume of Cu: PBEsol (360 eV, lengths × 0.9964) and RPBE (360 eV, lengths × 1.0269). Neighbours are an element's atoms up to 1.25 times as far as its nearest. A segregation energy is a form's energy less that of the guest's lowest form in the perfect crystal, so a negative one means that the boundary binds it. Whether the guest would dissolve or precipitate isn't tested.", "known_errors": "In our tests on 14 cases in metals, twice the area moved the lowest segregation energy by 0.04 eV on average (6% of the mean size, and at most 0.20 eV), and the change in the work of separation by 0.05 eV on average (5% of the mean size, and at most 0.39 eV). Harder searches on other potentials found a form over 0.05 eV lower, in the bulk or at the boundary, in none of 40 random cases, and on the faces in 1 of 40.", "lab_check": "This sort missed its lab check, of segregation energies in metals. Differences between guests' enthalpies in one metal were off by 0.43 eV, or 139% of their measured size. The median of three of our higher-energy boundaries stood for a polycrystal. Ours is the lowest site's energy at 0 K, while a measurement is made hot, and averages over many sites.", "clean_boundary": {"method": "r²SCAN", "crystal": "fcc", "sigma": 19, "disorientation_deg": 26.53, "energy_J_m2": 0.893, "excess_volume_A": 0.22, "work_of_separation_J_m2": 2.73, "roomiest_hole_radius_A": 2.01, "roomiest_hole_radius_in_the_bulk_A": 1.79, "repeat_in_coincidence_cells": 2, "found_by": "A search of 4,883 trials on interatomic potentials, ranked by the learned PET-MAD, varied the grains' slide, the boundary's number of atoms and its repeat, at the crystal's composition. r²SCAN relaxed the lowest candidates, and this is the lowest of those that ended soundly, or the simplest that ties with it. Another form lies within 3% of its energy."}, "in_the_perfect_crystal": [{"form": "in place of Cu", "r²SCAN": {"site_without_the_guest": {"neighbours": "12 Cu at a mean 2.53 Å", "Voronoi_volume_A3": 11.4}, "guest_to_neighbours_A": {"Cu": [2.55, 2.55, 2.56, 2.56, 2.56, 2.56, 2.56, 2.56, 2.56, 2.56, 2.56, 2.56]}, "guest_Voronoi_volume_A3": 11.8, "largest_move_of_the_host_A": 0.03, "guest_Bader_charge_e": -0.25, "guest_Hirshfeld_moment_muB": 0.0}, "PBEsol": {"guest_Hirshfeld_moment_muB": 0.0}, "RPBE": {"guest_Hirshfeld_moment_muB": 0.0}}], "at_the_boundary": [{"form": "in place of Cu, 2.3 Å from the plane", "such_places_per_nm2": 7.18, "r²SCAN": {"site_without_the_guest": {"neighbours": "13 Cu at a mean 2.61 Å", "Voronoi_volume_A3": 12.1}, "guest_to_neighbours_A": {"Cu": [2.55, 2.55, 2.59, 2.6, 2.6, 2.6, 2.63, 2.63, 2.63, 2.64, 2.68, 2.72, 2.72]}, "guest_Voronoi_volume_A3": 12.4, "largest_move_of_the_host_A": 0.07, "guest_Bader_charge_e": -0.23, "guest_Hirshfeld_moment_muB": 0.0, "segregation_energy_eV": -0.12}, "PBEsol": {"guest_Hirshfeld_moment_muB": 0.0}, "RPBE": {"guest_Hirshfeld_moment_muB": 0.0}}, {"form": "in place of Cu, 3.3 Å from the plane", "such_places_per_nm2": 7.18, "r²SCAN": {"site_without_the_guest": {"neighbours": "12 Cu at a mean 2.54 Å", "Voronoi_volume_A3": 11.6}, "guest_to_neighbours_A": {"Cu": [2.48, 2.53, 2.53, 2.55, 2.55, 2.57, 2.57, 2.58, 2.58, 2.61, 2.64, 2.64]}, "guest_Voronoi_volume_A3": 12.0, "largest_move_of_the_host_A": 0.08, "guest_Bader_charge_e": -0.24, "guest_Hirshfeld_moment_muB": 0.0, "segregation_energy_eV": 0.04}}, {"form": "in place of Cu, on the plane", "such_places_per_nm2": 7.18, "r²SCAN": {"site_without_the_guest": {"neighbours": "11 Cu at a mean 2.56 Å", "Voronoi_volume_A3": 12.4}, "guest_to_neighbours_A": {"Cu": [2.43, 2.53, 2.53, 2.54, 2.57, 2.57, 2.58, 2.58, 2.75, 2.75, 2.79]}, "guest_Voronoi_volume_A3": 13.1, "largest_move_of_the_host_A": 0.11, "guest_Bader_charge_e": -0.17, "guest_Hirshfeld_moment_muB": 0.46, "segregation_energy_eV": 0.05}}, {"form": "in place of Cu, 1.7 Å from the plane (the roomiest site)", "such_places_per_nm2": 7.18, "r²SCAN": {"site_without_the_guest": {"neighbours": "10 Cu at a mean 2.51 Å", "Voronoi_volume_A3": 12.4}, "guest_to_neighbours_A": {"Cu": [2.42, 2.5, 2.5, 2.56, 2.56, 2.6, 2.61, 2.62, 2.62, 2.62, 2.95]}, "guest_Voronoi_volume_A3": 13.1, "largest_move_of_the_host_A": 0.13, "guest_Bader_charge_e": -0.18, "guest_Hirshfeld_moment_muB": 0.55, "segregation_energy_eV": 0.07}}, {"form": "in place of Cu, 2.7 Å from the plane (the tightest site)", "such_places_per_nm2": 7.18, "r²SCAN": {"site_without_the_guest": {"neighbours": "12 Cu at a mean 2.51 Å", "Voronoi_volume_A3": 11.1}, "guest_to_neighbours_A": {"Cu": [2.49, 2.49, 2.5, 2.5, 2.53, 2.53, 2.54, 2.54, 2.54, 2.55, 2.55, 2.68]}, "guest_Voronoi_volume_A3": 11.5, "largest_move_of_the_host_A": 0.09, "guest_Bader_charge_e": -0.24, "guest_Hirshfeld_moment_muB": 0.0, "segregation_energy_eV": 0.12}}, {"form": "in place of Cu, 3.5 Å from the plane", "such_places_per_nm2": 7.18, "r²SCAN": {"site_without_the_guest": {"neighbours": "12 Cu at a mean 2.52 Å", "Voronoi_volume_A3": 11.3}, "guest_to_neighbours_A": {"Cu": [2.5, 2.51, 2.54, 2.54, 2.55, 2.55, 2.55, 2.55, 2.56, 2.56, 2.58, 2.58]}, "guest_Voronoi_volume_A3": 11.7, "largest_move_of_the_host_A": 0.05, "guest_Bader_charge_e": -0.24, "guest_Hirshfeld_moment_muB": 0.0, "segregation_energy_eV": 0.12}}], "lowest_form": {"segregation_energy_eV": {"r²SCAN": -0.12, "PBEsol": -0.12, "RPBE": -0.06}, "agreement": "The methods agree on the sign. In r²SCAN, PBEsol and RPBE the boundary binds the guest. They span 0.06 eV, or 50% of the largest."}, "cohesion": {"method": "The cell is parted at the weakest cut that was found for the clean boundary (others may be as weak) by 13 Å of vacuum, with a dipole correction, and relaxed. The change in the work of separation is the guest's energy on the faces less that in its lowest form at the boundary (Rice and Wang's measure), so a positive one strengthens it and a negative one embrittles it. This is ideal brittle parting, with no plasticity, and it matters only as far as the guest gathers there. r²SCAN relaxed 3 of the potential's forms on the faces.", "lab_check": "This sort passed its lab check, of the sign of a guest's effect on cohesion in metals. Most of those measurements are loose, and the size of the change is unchecked.", "with_the_guest_in_its_lowest_form_on_or_just_under_either_face": {"form": "in place of Cu, 1.5 Å beneath the outermost plane of a face", "r²SCAN": {"site_without_the_guest": {"neighbours": "11 Cu at a mean 2.52 Å", "Voronoi_volume_A3": 12.2}, "guest_to_neighbours_A": {"Cu": [2.49, 2.49, 2.52, 2.52, 2.54, 2.54, 2.56, 2.56, 2.57, 2.57, 2.6]}, "guest_Voronoi_volume_A3": 12.6, "largest_move_of_the_host_A": 0.07, "guest_Bader_charge_e": -0.27, "guest_Hirshfeld_moment_muB": 0.0, "change_in_work_function_eV": 0.05, "segregation_energy_eV": 0.05}, "PBEsol": {"guest_Hirshfeld_moment_muB": 0.0}, "RPBE": {"guest_Hirshfeld_moment_muB": 0.0}, "change_in_work_of_separation_eV_per_guest": {"r²SCAN": 0.17, "PBEsol": 0.18, "RPBE": 0.13}, "at_this_coverage": {"r²SCAN": {"J_m2": 0.02, "percent_of_the_clean_work": 0.9}}, "agreement": "The methods agree on the sign. In r²SCAN, PBEsol and RPBE it raises the work of separation of the boundary. They span 0.05 eV, or 28% of the largest."}, "with_the_guest_left_where_that_cut_finds_it": "That cut misses the guest, which stays 1.4 Å under a face."}, "structure": {"about": "The lowest form at the boundary, relaxed in r²SCAN, in Å, from the guest outwards. The boundary is normal to z.", "cell": [[10.113, 0.0, 0.0], [5.057, 11.021, 0.0], [0.0, 0.0, 23.415]], "atoms": "Ru 0.00 0.00 0.00; Cu -2.55 0.02 0.02; Cu 2.55 0.02 0.02; Cu 1.27 -1.76 1.41; Cu -1.28 -1.76 1.42; Cu 1.27 2.19 0.58; Cu -1.27 2.19 0.58; Cu -1.27 1.42 -1.81; Cu 1.27 1.42 -1.81; Cu -1.27 -2.07 -1.03; Cu 1.27 -2.07 -1.03; Cu 0.00 -0.61 -2.61; Cu -1.26 0.57 2.34; Cu 1.27 0.57 2.34; Cu 0.00 -1.30 3.42; Cu -2.53 -0.61 -2.60; Cu 0.00 -3.64 0.53; Cu 2.53 -0.61 -2.60; Cu 0.00 3.49 -1.17; Cu 0.00 4.21 1.21; Cu 3.79 -1.74 1.40; Cu -3.80 -1.74 1.40; Cu 3.80 2.18 0.58; Cu -3.80 2.18 0.58; Cu -3.79 1.41 -1.80; Cu 3.79 1.41 -1.80; Cu -3.79 -2.05 -1.02; Cu 3.80 -2.04 -1.02; Cu -2.53 -1.30 3.42; Cu 2.54 -1.30 3.42; Cu -2.54 -3.64 0.53; Cu 2.54 -3.64 0.53; Cu -2.53 3.50 -1.18; Cu 2.53 3.50 -1.18; Cu 0.01 1.91 4.06; Cu -3.79 0.57 2.35; Cu 3.80 0.57 2.35; Cu 0.00 -4.04 -1.99; Cu -1.26 0.84 -4.25; Cu 1.27 0.84 -4.25; Cu -1.26 -2.61 -3.55; Cu 1.27 -2.61 -3.55; Cu 0.00 2.90 -3.55; Cu 5.06 0.02 0.01; Cu -2.53 4.21 1.21; Cu 2.53 4.21 1.21; Cu -2.52 1.90 4.07; Cu 2.53 1.90 4.07; Cu -2.53 -4.04 -1.98; Cu -1.26 3.82 3.24; Cu 2.53 -4.04 -1.98; Cu 1.27 3.82 3.24; Cu -1.26 0.03 5.03; Cu 1.27 0.03 5.03; Cu -2.53 2.90 -3.54; Cu 2.53 2.90 -3.54; Cu 0.00 -1.17 -5.11; Cu -1.26 -3.32 4.05; Cu 1.27 -3.32 4.05; Cu 1.26 -4.92 2.27; Cu -1.27 -4.92 2.27; Cu -1.26 -5.50 -0.42; Cu 1.27 -5.50 -0.42; Cu -5.06 -0.60 -2.60; Cu -3.79 0.84 -4.25; Cu 3.79 0.84 -4.24; Cu -3.79 -2.60 -3.54; Cu 3.79 -2.60 -3.54; Cu -2.53 -1.17 -5.11; Cu 2.53 -1.17 -5.11; Cu -1.26 4.96 -2.84; Cu 1.26 4.96 -2.84; Cu 0.01 -2.00 5.80; Cu -5.05 -1.30 3.42; Cu -5.06 -3.63 0.53; Cu 5.06 3.50 -1.17; Cu 3.80 3.81 3.24; Cu -3.79 0.03 5.03; Cu 3.80 0.03 5.03; Cu 0.00 2.31 -5.92; Cu 0.00 -4.61 -4.48; Cu -3.79 -3.33 4.05; Cu -3.80 -4.92 2.27; Cu -2.52 -2.00 5.80; Cu 2.53 -2.00 5.80; Cu 5.06 4.21 1.21; Cu -3.79 -5.51 -0.42; Cu -1.26 3.47 5.65; Cu 1.27 3.47 5.65; Cu 0.00 1.48 6.60; Cu -5.06 -4.04 -1.98; Cu 5.06 1.91 4.07; Cu -1.26 0.29 -6.68; Cu 1.27 0.29 -6.68; Cu 5.06 2.90 -3.54; Cu -2.52 2.31 -5.91; Cu 2.53 2.31 -5.91; Cu 3.79 4.96 -2.84; Cu -2.53 -4.61 -4.48; Cu 2.53 -4.61 -4.48; Cu -1.26 -3.17 -6.06; Cu 1.27 -3.17 -6.06; Cu -1.26 4.40 -5.28; Cu 1.27 4.40 -5.28; Cu 0.00 -5.47 4.63; Cu -2.52 1.48 6.60; Cu 2.53 1.48 6.60; Cu -5.05 -1.17 -5.11; Cu -1.26 -0.53 7.46; Cu 1.27 -0.53 7.46; Cu -2.52 -5.47 4.63; Cu 2.53 -5.47 4.63; Cu 3.80 3.47 5.65; Cu -3.79 0.29 -6.68; Cu 3.79 0.29 -6.68; Cu -1.26 -4.09 6.43; Cu 1.27 -4.09 6.43; Cu 0.00 -1.59 -7.63; Cu -3.79 -3.16 -6.06; Cu 3.80 4.40 -5.28; Cu -5.05 -2.00 5.80; Cu 6.33 3.81 3.24; Cu 5.06 2.31 -5.91; Cu -5.05 -4.61 -4.48; Cu -2.52 -1.59 -7.63; Cu 2.53 -1.59 -7.63; Cu -6.32 -3.33 4.05; Cu -6.32 -4.92 2.27; Cu -3.79 -0.53 7.46; Cu 3.80 -0.53 7.46; Cu -6.32 -5.51 -0.42; Cu 5.06 1.48 6.59; Cu 0.00 1.62 -8.29; Cu -3.79 -4.09 6.43; Cu 6.32 4.96 -2.84; Cu 0.00 -2.60 8.16; Cu -1.26 3.64 -7.66; Cu 1.27 3.64 -7.66; Cu 0.00 4.92 7.23; Cu -1.26 2.91 8.17; Cu 1.27 2.91 8.17; Cu -5.05 -5.47 4.63; Cu 0.00 -5.23 -7.08; Cu -2.53 1.62 -8.29; Cu 2.53 1.62 -8.29; Cu -2.52 -2.60 8.17; Cu 2.53 -2.60 8.17; Cu -2.52 4.92 7.23; Cu 2.53 4.92 7.23; Cu 0.00 0.91 9.10; Cu 6.33 3.47 5.65; Cu -2.53 -5.23 -7.09; Cu 2.53 -5.23 -7.09; Cu -1.26 -3.50 -8.47; Cu 1.27 -3.50 -8.47; Cu -5.05 -1.59 -7.63; Cu 3.80 3.64 -7.66; Cu -6.32 -3.16 -6.06; Cu 6.32 4.40 -5.28; Cu -1.26 -0.27 -9.36; Cu 1.27 -0.27 -9.36; Cu 3.80 2.91 8.17; Cu -2.53 0.91 9.10; Cu 2.53 0.91 9.10; Cu 5.06 1.62 -8.29; Cu -6.32 -4.09 6.43; Cu -3.79 -3.50 -8.47; Cu -5.05 -2.60 8.17; Cu -1.26 -1.10 9.91; Cu 1.27 -1.10 9.90; Cu -3.79 -0.27 -9.36; Cu -1.26 -4.66 8.87; Cu 3.80 -0.27 -9.36; Cu 1.27 -4.66 8.87; Cu 5.06 4.92 7.23; Cu -5.05 -5.23 -7.09; Cu 5.06 0.91 9.10; Cu 6.32 3.64 -7.66; Cu -1.26 2.02 -10.32; Cu 1.27 2.02 -10.32; Cu 0.00 4.35 9.73; Cu -3.79 -1.10 9.90; Cu 3.80 -1.10 9.90; Cu -3.79 -4.66 8.87; Cu 6.32 2.91 8.17; Cu -1.26 5.24 -9.44; Cu 1.27 5.24 -9.44; Cu -2.53 4.34 9.73; Cu 2.53 4.34 9.73; Cu 0.00 -3.19 10.53; Cu -1.26 2.35 10.68; Cu 1.27 2.35 10.68; Cu -6.32 -3.50 -8.47; Cu -3.79 2.02 -10.32; Cu 3.80 2.02 -10.32; Cu 0.00 -3.90 -10.50; Cu -2.53 -3.19 10.53; Cu 2.53 -3.19 10.53; Cu -1.26 -1.87 -11.13; Cu 1.27 -1.87 -11.13; Cu 3.80 5.24 -9.44; Cu -2.52 -3.90 -10.50; Cu 2.53 -3.90 -10.50; Cu -3.79 2.35 10.68; Cu 3.80 2.35 10.68; Cu 0.00 0.28 11.71; Cu 5.06 4.34 9.73; Cu 0.00 3.92 -11.16; Cu -6.32 -4.66 8.87; Cu -3.79 -1.87 -11.13; Cu 3.80 -1.87 -11.13; Cu -2.53 0.28 11.71; Cu 2.53 0.28 11.71; Cu -2.53 3.92 -11.16; Cu 2.53 3.92 -11.16; Cu -5.05 -3.20 10.54; Cu -5.05 -3.90 -10.50; Cu 6.32 5.24 -9.44; Cu -1.26 -5.22 11.30; Cu 1.27 -5.22 11.30; Cu 5.06 0.28 11.71; Cu 5.06 3.92 -11.16; Cu -3.79 -5.22 11.30; Cu -6.32 -5.22 11.30"}, "run_times": ["relaxations with the learned potential PET-MAD, which propose the guest's sites, 3 runs (108 to 224 atoms): 178 to 485 s each on 16 vCPUs (AMD EPYC, Intel Xeon).", "r²SCAN relaxation, 4 runs (108 to 109 atoms): 95 to 353 s each on 8 vCPUs (AMD EPYC).", "r²SCAN single point, with a search for lower electronic states, in the DFT code (108 atoms): 354 s on 16 vCPUs (AMD EPYC).", "r²SCAN single point, with a search for lower electronic states, in the DFT code, 2 runs (108 to 224 atoms): 28 to 93 s each on one H200.", "PBEsol stresses of the perfect crystal, for its lattice, in the DFT code (1 atoms): 4 s on 16 vCPUs (AMD EPYC).", "PBEsol single point, with a search for lower electronic states, in the DFT code, 2 runs (108 atoms): 319 to 565 s each on 8 vCPUs (AMD EPYC).", "RPBE stresses of the perfect crystal, for its lattice, in the DFT code (1 atoms): 5 s on 16 vCPUs (AMD EPYC).", "RPBE single point, with a search for lower electronic states, in the DFT code, 2 runs (108 atoms): 466 to 758 s each on 8 vCPUs (AMD EPYC).", "r²SCAN relaxation, 3 runs (224 atoms): 172 to 305 s each on 16 vCPUs (AMD EPYC).", "r²SCAN relaxation, 7 runs (224 atoms): 573 to 1,584 s each on 32 vCPUs (AMD EPYC, AMD EPYC 9755, Intel Xeon).", "r²SCAN single point, with a search for lower electronic states, in the DFT code (224 atoms): 1,087 s on 32 vCPUs (AMD EPYC).", "r²SCAN single point, with a search for lower electronic states, in the DFT code, 8 runs (224 atoms): 55 to 166 s each on one H100.", "PBEsol single point, with a search for lower electronic states, in the DFT code, 3 runs (224 atoms): 41 to 51 s each on one H100.", "PBEsol single point, with a search for lower electronic states, in the DFT code, 2 runs (224 atoms): 33 to 48 s each on one H200.", "RPBE single point, with a search for lower electronic states, in the DFT code, 3 runs (224 atoms): 44 to 62 s each on one H100.", "RPBE single point, with a search for lower electronic states, in the DFT code, 2 runs (224 atoms): 34 to 49 s each on one H200.", "r²SCAN relaxation, 4 runs (224 atoms): 20 to 42 s each on one H100."]}